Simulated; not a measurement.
{"material": "R3m GeTe(11-20) on F-43m InP(100)", "family": "junctions of semiconductors and insulators", "design": {"substrate": "InP", "film": "GeTe", "fit": 1}, "method": "One abrupt interface between two stoichiometric slabs in vacuum, at 0 K, with the film strained to the substrate. Indices are on the axes of each space group's standard setting. Each crystal was relaxed beforehand in r²SCAN+rVV10 in VASP. The learned potential PET-MAD ranked its faces and endings, and with D3 chose the arrangement, and but for magnetic metals and some other magnets set the film's thinning and inner displacements and each slab's far face, which DFT holds as they are. r²SCAN+rVV10 in our DFT code (PAW, 480 eV, dipole correction) relaxed up to 6 Å on each side of the interface, and the same atoms of each slab alone, for up to three pairs of endings. The values are those of the pair with the highest work of separation less the cost of its two cuts, which is the potential's less what the bare slabs gain in DFT. Band edges are those of the unstrained bulk crystals in HSE06, plus any spin–orbit shift, lined up by the atoms' potentials in each slab's middle, and followed to the interface along any field there. The spin–orbit shifts of GeTe are HSE06's own, on that build. They're how far the whole zone's edges move, against the mean potential, when the coupling is turned on. The spin–orbit shifts of InP are from r²SCAN in VASP.", "check_against_measurements": {"summary": "The valence offsets were compared with published measurements on 103 pairs, whatever face was measured, and the conduction offsets on 40, many of them derived from measured gaps. They were 0.91 and 0.93 eV off (root mean square). Half of the valence offsets were within 0.38 eV, but 19 missed by over 1 eV, and the worst by 3.9 eV. Sorted afterwards, those with a face that is said to be made neutral by a partly filled plane, or with a warning of a field, did no better than predicting no change, and those with a gap of over 6 eV were about 1.2 eV off. The work and the dipole are unchecked. About a fifth of the library was added after this comparison: most of its magnets, ordered alloys and semimetals, every crystal of over 24 atoms, and those with Pr, Nd or a noble gas.", "properties": {"valence offset": {"bar": "missed, with a mean error in a change of 0.92 eV, against a bar of 0.35 and 1.76 for predicting no change", "least_change_taken_as_resolved": "0.95 eV"}, "conduction offset": {"bar": "missed, with a mean error in a change of 0.70 eV, against a bar of 0.35 and 1.42 for predicting no change", "least_change_taken_as_resolved": "0.95 eV"}}}, "known_limit": "Our DFT code often warns that a k-mesh, which is shifted off Γ, lacks the crystal's symmetry. For 107 bulk crystals with that warning, the HSE06 gaps were within 0.1 eV of VASP's. Its effect on the slabs is untested.", "warnings": ["Nothing tests how far the two crystals would react in time, or whether this interface could be grown. Other faces, endings or oxygen contents can give very different values."], "caution": "Some of these results are doubtful; see the notes after them.", "substrate": {"formula": "InP", "space_group": "F-43m", "lattice_lengths_A": [5.886, 5.886, 5.886], "face": "(100)", "cells_in_the_ending": 2, "outer_planes_before_relaxing": "In, P₂ at 1.5 Å, In₂ at 2.9 Å", "on_the_relaxed_bare_face": "each element's outermost atom lies at a depth of 0.0 Å for In and 0.3 Å for P", "hse06_gap_eV": 1.38, "r2scan_rvv10_gap_without_spin_orbit_coupling_eV": 1.06, "spin_orbit_coupling_included": true, "bare_ionisation_energy_eV": 5.14, "bare_electron_affinity_eV": 3.76}, "film": {"formula": "GeTe", "space_group": "R3m", "lattice_lengths_A": [4.177, 4.177, 10.751], "face": "(11-20)", "cells_in_the_ending": 1, "outer_planes_before_relaxing": "GeTe, GeTe at 2.1 Å", "on_the_relaxed_bare_face": "each element's outermost atom lies at a depth of 0.0 Å for Te and 0.3 Å for Ge", "note": "The lattice lengths are the unstrained crystal's, and the bare levels the strained film's.", "hse06_gap_eV": 0.6, "r2scan_rvv10_gap_without_spin_orbit_coupling_eV": 0.55, "spin_orbit_coupling_included": true, "bare_ionisation_energy_eV": 4.65, "bare_electron_affinity_eV": 4.05}, "fit": "4 cells of GeTe(11-20) on 6 of InP(100), with [2-201] along [001], in 103.9 Å² and 184 atoms; the film is strained by +3.3% and −3.0% in the plane and −0.8% along its normal", "values": {"valence_offset_eV": 0.88, "conduction_offset_eV": 0.1, "work_of_separation_J_per_m2": 0.96, "shortest_distance_across_A": 2.36, "interface_dipole_eV": 0.39, "alignment": "between types I and II, as the two conduction edges are nearly level"}, "standard_errors": {"work_of_separation_J_per_m2": 0.17, "valence_offset_eV": 0.05, "conduction_offset_eV": 0.05, "interface_dipole_eV": 0.78, "shortest_distance_across_A": 0.02}, "definitions": {"valence_offset_eV": "The film's valence edge less the substrate's.", "conduction_offset_eV": "The film's conduction edge less the substrate's.", "work_of_separation_J_per_m2": "The energy to part the interface into two relaxed slabs, with the film still strained.", "shortest_distance_across_A": "The shortest distance between an atom of the substrate and one of the film.", "interface_dipole_eV": "How far joining raises the film's levels against the substrate's, from where a common vacuum level puts them.", "standard_errors": "Rough allowances for tied endings, a field in a slab, charge in r²SCAN's bands or a semimetal's gap on the k-mesh. They aren't statistical, and leave out the method's own error."}, "search": ["the learned potential PET-MAD, with D3's dispersion, relaxed 32 placings of 2 pairs of endings, and has a work of separation of 0.97 J/m² for this one", "InP(100) is made neutral by a partly filled outer plane, and ends, before relaxing and in 2 cells of its face, in In, P₂ at 1.5 Å, In₂ at 2.9 Å", "GeTe ends, before relaxing and in one cell of its face, in GeTe, GeTe at 2.1 Å"], "other_endings": null, "bonding": "shortest distance across 2.36 Å (Ge–P, the film's atom first); contacts within 1.17 times their covalent radii and 0.7 Å of both atoms' shortest: Ge–P 3.8 per nm² at 2.36–2.42 Å, Ge–In 2.9 per nm² at 2.71–2.89 Å, Te–In 1.9 per nm² at 2.85–3.05 Å", "structure": {"cell_A": [[4.162, 4.162, 0.0], [-12.486, 12.486, 0.0], [0.0, 0.0, 60.48]], "symbols": "In P P In In P P In In P P In In P P In In P P In In P P In In P P In In P P In In P P In In P P In In P P In In P P In In P P In In P P In In P P In In P P In In P P In In P P In In P P In In P P In In P P In In P P In In P P In In P P In Ge Te Ge Te Ge Te Ge Te Ge Te Ge Te Ge Te Ge Te Ge Te Ge Te Ge Te Ge Te Ge Te Ge Te Ge Te Ge Te Ge Te Ge Te Ge Te Ge Te Ge Te Ge Te Ge Te Ge Te Ge Te Ge Te Ge Te Ge Te Ge Te Ge Te Ge Te Ge Te Ge Te Ge Te Ge Te Ge Te Ge Te Ge Te Ge Te Ge Te Ge Te Ge Te Ge Te Ge Te", "substrate_atoms": 96, "positions_from_the_learned_potential_A": [[-0.0, 0.0, 7.89], [0.0, 5.95, 8.09], [0.0, 2.39, 8.1], [-10.4, 14.57, 9.65], [2.08, 6.24, 9.65], [-2.09, 4.16, 11.14], [2.09, 4.16, 11.14], [-12.49, 12.49, 12.6], [0.0, 4.16, 12.6], [0.0, 6.24, 14.07], [0.0, 2.08, 14.07], [2.08, 2.08, 15.54], [-2.08, 2.08, 15.54], [-2.08, 4.16, 17.01], [2.08, 4.16, 17.01], [-12.49, 12.49, 18.49], [0.0, 4.16, 18.49], [0.0, 6.24, 19.96], [0.0, 2.08, 19.96], [-10.41, 14.57, 21.43], [-2.08, 2.08, 21.43], [-2.08, 4.16, 22.9], [2.08, 4.16, 22.9], [-12.49, 12.49, 24.37], [0.0, 4.16, 24.37], [0.0, 6.24, 25.85], [-0.04, 2.08, 25.86], [2.07, 2.11, 27.31], [2.05, 6.07, 27.38], [-2.31, 4.2, 28.67], [2.22, 4.07, 28.96], [-0.08, 4.13, 29.93], [-4.16, 4.17, 7.89], [-4.16, 10.11, 8.09], [-4.16, 6.55, 8.1], [-2.08, 6.24, 9.65], [-2.08, 10.4, 9.65], [-6.25, 8.32, 11.14], [-2.07, 8.32, 11.14], [-4.16, 4.16, 12.6], [-4.16, 8.32, 12.6], [-4.16, 10.41, 14.07], [-4.16, 6.24, 14.07], [-2.08, 6.24, 15.54], [-6.24, 6.24, 15.54], [-6.24, 8.32, 17.01], [-2.08, 8.32, 17.01], [-4.16, 4.16, 18.49], [-4.16, 8.32, 18.49], [-4.16, 10.41, 19.96], [-4.16, 6.24, 19.96], [-2.08, 6.24, 21.43], [-6.24, 6.24, 21.43], [-6.24, 8.32, 22.9], [-2.08, 8.32, 22.9], [-4.16, 4.16, 24.37], [-4.16, 8.32, 24.37], [-4.15, 10.39, 25.88], [-4.14, 6.26, 25.8], [-2.09, 6.31, 27.28], [-6.17, 6.26, 27.27], [-6.28, 8.3, 28.78], [-2.02, 8.38, 28.83], [-4.17, 8.95, 30.3], [-8.33, 8.33, 7.89], [-8.32, 14.27, 8.09], [-8.32, 10.71, 8.1], [-6.24, 10.4, 9.65], [-6.25, 14.57, 9.65], [-10.41, 12.48, 11.14], [-6.24, 12.48, 11.14], [-8.32, 8.32, 12.6], [-8.32, 12.49, 12.6], [-8.32, 14.57, 14.07], [-8.32, 10.41, 14.07], [-6.24, 10.41, 15.54], [-6.24, 14.57, 15.54], [-10.41, 12.49, 17.01], [-6.24, 12.49, 17.01], [-8.32, 8.32, 18.49], [-8.32, 12.49, 18.49], [-8.32, 14.57, 19.96], [-8.32, 10.41, 19.96], [-6.24, 10.41, 21.43], [-6.24, 14.57, 21.43], [-10.41, 12.49, 22.9], [-6.24, 12.49, 22.9], [-8.32, 8.32, 24.37], [-8.32, 12.49, 24.37], [-8.3, 14.56, 25.85], [-8.29, 10.4, 25.82], [-6.28, 10.42, 27.32], [-10.34, 10.51, 27.3], [-10.57, 12.52, 28.78], [-6.02, 12.5, 28.84], [-8.36, 12.77, 29.88], [-5.44, 11.32, 52.27], [-7.7, 9.05, 52.59], [-6.15, 7.68, 50.73], [-4.0, 9.56, 50.49], [-5.6, 11.48, 48.29], [-7.66, 9.08, 48.39], [-6.23, 7.85, 46.33], [-4.04, 9.62, 46.34], [-5.71, 11.49, 44.26], [-7.68, 9.1, 44.26], [-6.23, 7.85, 42.19], [-4.04, 9.62, 42.19], [-5.71, 11.49, 40.11], [-7.68, 9.1, 40.12], [-6.23, 7.85, 38.04], [-4.04, 9.62, 38.05], [-5.53, 11.29, 36.0], [-7.68, 9.11, 36.02], [-6.47, 7.86, 33.78], [-4.03, 9.78, 33.82], [-4.05, 11.82, 30.08], [-7.76, 9.49, 31.92], [-8.56, 14.45, 52.27], [-10.82, 12.17, 52.59], [-9.28, 10.8, 50.73], [-7.12, 12.68, 50.49], [-8.72, 14.6, 48.29], [-10.78, 12.2, 48.39], [-9.35, 10.97, 46.33], [-7.16, 12.74, 46.34], [-8.83, 14.61, 44.26], [-10.8, 12.22, 44.26], [-9.35, 10.97, 42.19], [-7.16, 12.74, 42.19], [-8.83, 14.61, 40.11], [-10.8, 12.22, 40.12], [-9.35, 10.97, 38.04], [-7.16, 12.74, 38.05], [-8.84, 14.38, 35.98], [-10.89, 12.19, 36.13], [-9.48, 10.83, 34.05], [-7.29, 12.61, 34.03], [-8.42, 14.24, 32.21], [-10.92, 12.07, 32.09], [0.8, 5.08, 52.27], [-1.46, 2.8, 52.59], [0.09, 1.44, 50.73], [2.24, 3.31, 50.49], [0.64, 5.24, 48.29], [-1.42, 2.84, 48.39], [0.01, 1.6, 46.33], [2.2, 3.38, 46.34], [0.53, 5.25, 44.26], [-1.44, 2.86, 44.26], [0.01, 1.6, 42.19], [2.2, 3.38, 42.19], [0.53, 5.25, 40.11], [-1.44, 2.86, 40.12], [0.01, 1.6, 38.04], [2.2, 3.38, 38.05], [0.62, 5.3, 35.95], [-1.43, 2.88, 36.02], [0.12, 1.19, 33.99], [2.2, 3.06, 33.75], [0.32, 6.3, 31.49], [-1.32, 2.69, 32.07], [-2.32, 8.2, 52.27], [-4.58, 5.93, 52.59], [-3.03, 4.56, 50.73], [-0.88, 6.43, 50.49], [-2.48, 8.36, 48.29], [-4.54, 5.96, 48.39], [-3.11, 4.72, 46.33], [-0.92, 6.5, 46.34], [-2.59, 8.37, 44.26], [-4.56, 5.98, 44.26], [-3.11, 4.72, 42.19], [-0.92, 6.5, 42.19], [-2.59, 8.37, 40.11], [-4.56, 5.98, 40.12], [-3.11, 4.72, 38.04], [-0.92, 6.5, 38.05], [-2.66, 8.48, 35.8], [-4.45, 6.1, 35.96], [-2.93, 4.92, 33.83], [-0.82, 6.75, 33.87], [-4.19, 4.21, 30.13], [-4.34, 6.31, 31.74]], "relaxed_positions_A": [[-0.0, 0.0, 7.89], [0.0, 5.95, 8.09], [0.0, 2.39, 8.1], [-10.4, 14.57, 9.65], [2.08, 6.24, 9.65], [-2.09, 4.16, 11.14], [2.09, 4.16, 11.14], [-12.49, 12.49, 12.6], [0.0, 4.16, 12.6], [0.0, 6.24, 14.07], [0.0, 2.08, 14.07], [2.08, 2.08, 15.54], [-2.08, 2.08, 15.54], [-2.08, 4.16, 17.01], [2.08, 4.16, 17.01], [-12.49, 12.49, 18.49], [0.0, 4.16, 18.49], [0.0, 6.24, 19.96], [0.0, 2.08, 19.96], [-10.41, 14.57, 21.43], [-2.08, 2.08, 21.43], [-2.08, 4.16, 22.9], [2.08, 4.16, 22.9], [-12.49, 12.49, 24.37], [0.0, 4.16, 24.37], [-0.01, 6.24, 25.86], [-0.04, 2.08, 25.86], [2.08, 2.1, 27.31], [2.04, 6.03, 27.38], [-2.32, 4.17, 28.65], [2.24, 4.04, 28.97], [-0.09, 4.08, 29.9], [-4.16, 4.17, 7.89], [-4.16, 10.11, 8.09], [-4.16, 6.55, 8.1], [-2.08, 6.24, 9.65], [-2.08, 10.4, 9.65], [-6.25, 8.32, 11.14], [-2.07, 8.32, 11.14], [-4.16, 4.16, 12.6], [-4.16, 8.32, 12.6], [-4.16, 10.41, 14.07], [-4.16, 6.24, 14.07], [-2.08, 6.24, 15.54], [-6.24, 6.24, 15.54], [-6.24, 8.32, 17.01], [-2.08, 8.32, 17.01], [-4.16, 4.16, 18.49], [-4.16, 8.32, 18.49], [-4.16, 10.41, 19.96], [-4.16, 6.24, 19.96], [-2.08, 6.24, 21.43], [-6.24, 6.24, 21.43], [-6.24, 8.32, 22.9], [-2.08, 8.32, 22.9], [-4.16, 4.16, 24.37], [-4.16, 8.32, 24.37], [-4.15, 10.39, 25.88], [-4.14, 6.26, 25.81], [-2.1, 6.32, 27.3], [-6.17, 6.25, 27.3], [-6.23, 8.3, 28.81], [-2.06, 8.38, 28.87], [-4.18, 9.02, 30.43], [-8.33, 8.33, 7.89], [-8.32, 14.27, 8.09], [-8.32, 10.71, 8.1], [-6.24, 10.4, 9.65], [-6.25, 14.57, 9.65], [-10.41, 12.48, 11.14], [-6.24, 12.48, 11.14], [-8.32, 8.32, 12.6], [-8.32, 12.49, 12.6], [-8.32, 14.57, 14.07], [-8.32, 10.41, 14.07], [-6.24, 10.41, 15.54], [-6.24, 14.57, 15.54], [-10.41, 12.49, 17.01], [-6.24, 12.49, 17.01], [-8.32, 8.32, 18.49], [-8.32, 12.49, 18.49], [-8.32, 14.57, 19.96], [-8.32, 10.41, 19.96], [-6.24, 10.41, 21.43], [-6.24, 14.57, 21.43], [-10.41, 12.49, 22.9], [-6.24, 12.49, 22.9], [-8.32, 8.32, 24.37], [-8.32, 12.49, 24.37], [-8.29, 14.56, 25.85], [-8.29, 10.4, 25.82], [-6.27, 10.41, 27.33], [-10.34, 10.52, 27.31], [-10.58, 12.52, 28.79], [-6.03, 12.51, 28.82], [-8.35, 12.72, 29.92], [-5.45, 11.33, 52.21], [-7.71, 9.05, 52.54], [-6.17, 7.68, 50.67], [-4.01, 9.56, 50.44], [-5.61, 11.48, 48.24], [-7.67, 9.08, 48.34], [-6.24, 7.85, 46.27], [-4.05, 9.62, 46.28], [-5.72, 11.49, 44.2], [-7.69, 9.1, 44.21], [-6.24, 7.85, 42.13], [-4.05, 9.62, 42.14], [-5.72, 11.49, 40.06], [-7.69, 9.1, 40.07], [-6.24, 7.85, 37.99], [-4.05, 9.62, 38.0], [-5.65, 11.39, 36.06], [-7.74, 9.09, 35.94], [-6.45, 7.91, 33.73], [-4.13, 9.71, 33.64], [-4.04, 11.88, 30.05], [-7.69, 9.57, 31.83], [-8.57, 14.45, 52.21], [-10.83, 12.17, 52.54], [-9.29, 10.8, 50.67], [-7.14, 12.68, 50.44], [-8.74, 14.6, 48.24], [-10.8, 12.2, 48.34], [-9.36, 10.97, 46.27], [-7.17, 12.75, 46.28], [-8.84, 14.61, 44.2], [-10.81, 12.22, 44.21], [-9.36, 10.97, 42.13], [-7.17, 12.75, 42.14], [-8.84, 14.61, 40.06], [-10.81, 12.22, 40.07], [-9.36, 10.97, 37.99], [-7.17, 12.75, 38.0], [-8.87, 14.45, 35.95], [-10.89, 12.21, 36.07], [-9.46, 10.86, 34.01], [-7.26, 12.62, 33.9], [-8.47, 14.32, 32.2], [-10.92, 12.11, 32.06], [0.79, 5.08, 52.21], [-1.47, 2.81, 52.54], [0.08, 1.44, 50.67], [2.23, 3.31, 50.44], [0.63, 5.24, 48.24], [-1.43, 2.84, 48.34], [-0.0, 1.61, 46.27], [2.19, 3.38, 46.28], [0.52, 5.25, 44.2], [-1.45, 2.86, 44.21], [-0.0, 1.61, 42.13], [2.19, 3.38, 42.14], [0.52, 5.25, 40.06], [-1.45, 2.86, 40.07], [-0.0, 1.61, 37.99], [2.19, 3.38, 38.0], [0.57, 5.26, 35.95], [-1.43, 2.86, 35.97], [0.1, 1.21, 33.95], [2.18, 3.15, 33.78], [0.3, 6.28, 31.45], [-1.35, 2.69, 32.05], [-2.33, 8.21, 52.21], [-4.59, 5.93, 52.54], [-3.05, 4.56, 50.67], [-0.89, 6.44, 50.44], [-2.49, 8.36, 48.24], [-4.55, 5.96, 48.34], [-3.12, 4.73, 46.27], [-0.93, 6.5, 46.28], [-2.6, 8.37, 44.2], [-4.57, 5.98, 44.21], [-3.12, 4.73, 42.13], [-0.93, 6.5, 42.14], [-2.6, 8.37, 40.06], [-4.57, 5.98, 40.07], [-3.12, 4.73, 37.99], [-0.93, 6.5, 38.0], [-2.73, 8.46, 35.71], [-4.49, 6.08, 35.89], [-2.98, 4.9, 33.8], [-0.81, 6.73, 33.85], [-4.2, 4.19, 30.09], [-4.33, 6.26, 31.71]], "largest_force_eV_per_A": 0.059}, "notes_on_the_results": {"warnings": ["InP's bare levels, and so the dipole, are those of its partly filled plane, and may be far from a real surface's. So may the line-up, where the crystals hardly bond.", "The joined cell has rearranged, moving an atom of Ge in GeTe by 3.1 Å, and another search could end elsewhere.", "The crystals have begun to react or mix, and the values include that. These atoms have lost at least half of their shortest bonds to their own crystal, and are bonded to the other: 2 Ge of GeTe (from Te to P).", "The comparison with measurements had no search of the whole zone, and took every spin–orbit shift from r²SCAN, so it doesn't test how the edges of GeTe are found here.", "Another pair of endings ties with the first, in this ranking or in the potential's alone, so its values could have come first."], "why_null": "Values of other_endings that aren't known to be sound are left out."}, "run_times": ["structure search with the learned potential PET-MAD and D3 (184 atoms): 636 s on 16 vCPUs (AMD EPYC).", "r²SCAN+rVV10 potentials and edges of a bulk crystal in our DFT code, 2 runs (2 atoms): 11 to 13 s each on 16 vCPUs (AMD EPYC, Intel Xeon).", "HSE06 band edges of a bulk crystal in our DFT code, 2 runs (2 atoms): 11 to 19 s each on 16 vCPUs (AMD EPYC, Intel Xeon).", "r²SCAN+rVV10 relaxation of a slab in our DFT code, 2 runs (184 atoms): 1,022 to 1,457 s each on 60 vCPUs (AMD EPYC).", "r²SCAN+rVV10 single point of a slab in our DFT code, 2 runs (184 atoms): 158 to 230 s each on 60 vCPUs (AMD EPYC).", "r²SCAN+rVV10 relaxation of a slab in our DFT code, 3 runs (88 to 96 atoms): 121 to 142 s each on 16 vCPUs (AMD EPYC).", "r²SCAN+rVV10 single point of a slab in our DFT code, 3 runs (88 to 96 atoms): 61 to 131 s each on 16 vCPUs (AMD EPYC).", "HSE06 band edges of InP, at listed points and over the zone, in our DFT code (2 atoms): 7 s on 16 vCPUs (AMD EPYC).", "HSE06 band edges of GeTe, at listed points and over the zone, in our DFT code (2 atoms): 11 s on 16 vCPUs (AMD EPYC).", "HSE06 band edges of GeTe over the zone, without and with spin–orbit coupling, each started from r²SCAN, in our DFT code (2 atoms): 110 s on 16 vCPUs (Intel Xeon)."]}